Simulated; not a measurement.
{"series": "Ordered monolayers: R–COOH → RCOO* + ½ H₂; bare CoSi₂(111), ending in a Si–Co–Si trilayer; 4.10 molecules per nm²", "what_changes": "the tail", "about": "These values are gathered from the members' own records, and the series may have further members that aren't given here. A pair of members is compared in the methods that have both. The methods disagree on it if two put it in opposite orders, each by more than any stated margin, and it's otherwise too close to tell if one is within that margin. Signs are counted likewise. A percentage is null where the mean size is within the margin. Agreement between methods doesn't show that they're right.", "quantities": [{"quantity": "the energy of the equation, per molecule, in eV", "methods_and_checks": ["Plane-wave PAW DFT in VASP 6.6.1, at 0 K with no vibrations. rev-vdW-DF2 relaxed the structures, and r²SCAN+rVV10, optB88-vdW and BEEF-vdW are single points on those. These calculations missed our marks against measured monolayers, as their changes of work function are off by 69 to 87%, mostly too negative, and their energies are unchecked. A second, harder search of 55 random layers found a packing over 0.1 eV lower for 3 of them, by up to 0.3 eV (16%). It moved their changes of work function, which depend strongly on the packing, by about 0.14 eV (12%) on average, and by up to 1.6 eV."], "members": [{"member": "R = butyl", "rev-vdW-DF2": -1.53, "r²SCAN+rVV10": -1.76, "optB88-vdW": -1.64, "BEEF-vdW": -1.26}, {"member": "R = phenyl", "rev-vdW-DF2": -1.68, "r²SCAN+rVV10": -1.92, "optB88-vdW": -1.8, "BEEF-vdW": -1.45}, {"member": "R = octyl", "rev-vdW-DF2": -1.85, "r²SCAN+rVV10": -2.05, "optB88-vdW": -2.1, "BEEF-vdW": -1.63}, {"member": "R = dodecyl", "rev-vdW-DF2": -2.17, "r²SCAN+rVV10": -2.36, "optB88-vdW": -2.54, "BEEF-vdW": -1.91}, {"member": "R = octadecyl", "rev-vdW-DF2": -2.67, "r²SCAN+rVV10": -2.89, "optB88-vdW": -3.28, "BEEF-vdW": -2.11}], "agreement": {"margin": 0.1, "all methods": {"on_each_member's_sign": {"agree": 5, "disagree": 0}, "on_each_pair's_order": {"agree": 10, "disagree": 0}}, "r²SCAN+rVV10 against rev-vdW-DF2": {"on_each_member's_sign": {"agree": 5, "disagree": 0}, "on_each_pair's_order": {"agree": 10, "disagree": 0}, "mean_difference": -0.216, "mean_absolute_difference_as_percent_of_the_mean_size": 10.9, "mean_absolute_difference_in_changes_between_members_as_percent_of_their_mean_size": 4.7}, "optB88-vdW against rev-vdW-DF2": {"on_each_member's_sign": {"agree": 5, "disagree": 0}, "on_each_pair's_order": {"agree": 10, "disagree": 0}, "mean_difference": -0.292, "mean_absolute_difference_as_percent_of_the_mean_size": 14.7, "mean_absolute_difference_in_changes_between_members_as_percent_of_their_mean_size": 45.1}, "BEEF-vdW against rev-vdW-DF2": {"on_each_member's_sign": {"agree": 5, "disagree": 0}, "on_each_pair's_order": {"agree": 10, "disagree": 0}, "mean_difference": 0.308, "mean_absolute_difference_as_percent_of_the_mean_size": 15.6, "mean_absolute_difference_in_changes_between_members_as_percent_of_their_mean_size": 26.0}}}, {"quantity": "the change of work function, in eV", "methods_and_checks": ["Plane-wave PAW DFT in VASP 6.6.1, at 0 K with no vibrations. rev-vdW-DF2 relaxed the structures, and r²SCAN+rVV10, optB88-vdW and BEEF-vdW are single points on those. These calculations missed our marks against measured monolayers, as their changes of work function are off by 69 to 87%, mostly too negative, and their energies are unchecked. A second, harder search of 55 random layers found a packing over 0.1 eV lower for 3 of them, by up to 0.3 eV (16%). It moved their changes of work function, which depend strongly on the packing, by about 0.14 eV (12%) on average, and by up to 1.6 eV."], "members": [{"member": "R = butyl", "rev-vdW-DF2": -2.56, "r²SCAN+rVV10": -2.82, "optB88-vdW": -2.54, "BEEF-vdW": -2.53}, {"member": "R = phenyl", "rev-vdW-DF2": -2.56, "r²SCAN+rVV10": -2.86, "optB88-vdW": -2.51, "BEEF-vdW": -2.53}, {"member": "R = octyl", "rev-vdW-DF2": -2.6, "r²SCAN+rVV10": -2.85, "optB88-vdW": -2.57, "BEEF-vdW": -2.56}, {"member": "R = dodecyl", "rev-vdW-DF2": -2.59, "r²SCAN+rVV10": -2.85, "optB88-vdW": -2.56, "BEEF-vdW": -2.55}, {"member": "R = octadecyl", "rev-vdW-DF2": -2.49, "r²SCAN+rVV10": -2.74, "optB88-vdW": -2.46, "BEEF-vdW": -2.46}], "agreement": {"margin": 0.3, "all methods": {"on_each_member's_sign": {"agree": 5, "disagree": 0}, "on_each_pair's_order": {"agree": 0, "disagree": 0, "too_close_to_tell": 10}}, "r²SCAN+rVV10 against rev-vdW-DF2": {"on_each_member's_sign": {"agree": 5, "disagree": 0}, "on_each_pair's_order": {"agree": 0, "disagree": 0, "too_close_to_tell": 10}, "mean_difference": -0.264, "mean_absolute_difference_as_percent_of_the_mean_size": 10.3, "mean_absolute_difference_in_changes_between_members_as_percent_of_their_mean_size": null}, "optB88-vdW against rev-vdW-DF2": {"on_each_member's_sign": {"agree": 5, "disagree": 0}, "on_each_pair's_order": {"agree": 0, "disagree": 0, "too_close_to_tell": 10}, "mean_difference": 0.032, "mean_absolute_difference_as_percent_of_the_mean_size": 1.3, "mean_absolute_difference_in_changes_between_members_as_percent_of_their_mean_size": null}, "BEEF-vdW against rev-vdW-DF2": {"on_each_member's_sign": {"agree": 5, "disagree": 0}, "on_each_pair's_order": {"agree": 0, "disagree": 0, "too_close_to_tell": 10}, "mean_difference": 0.034, "mean_absolute_difference_as_percent_of_the_mean_size": 1.3, "mean_absolute_difference_in_changes_between_members_as_percent_of_their_mean_size": null}}}]}